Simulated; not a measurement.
{"material": "P-3m1 Co₂AlSi₂(01-11) on I-42m Cu₂CdSiTe₄(001)", "family": "metals on semiconductors and insulators", "design": {"substrate": "Cu2CdSiTe4", "film": "Co2AlSi2", "fit": 1}, "method": "One abrupt interface between two stoichiometric slabs in vacuum, at 0 K, with the film strained to the substrate. Indices are on the axes of each space group's standard setting. Each crystal was relaxed beforehand in r²SCAN+rVV10 in VASP. The learned potential PET-MAD ranked its faces and endings, and with D3 chose the arrangement, and but for magnetic metals and some other magnets set the film's thinning and inner displacements and each slab's far face, which DFT holds as they are. r²SCAN+rVV10 in our DFT code (PAW, 480 eV, dipole correction) relaxed up to 6 Å on each side of the interface, and the same atoms of each slab alone, for up to three pairs of endings. The values are those of the pair with the highest work of separation less the cost of its two cuts, which is the potential's less what the bare slabs gain in DFT. Band edges are those of the unstrained bulk crystals in HSE06, plus any spin–orbit shift from r²SCAN in VASP, lined up by the atoms' potentials in each slab's middle, and followed to the interface along any field there.", "check_against_measurements": {"summary": "The barriers were compared with published measurements on 249 pairs, whatever face was measured and with a pair's two barriers related by its measured gap, and were 0.45 eV off for electrons and 0.53 for holes (root mean square), with the largest misses on wide gaps. Their differences between two substrates under one metal beat predicting none, though for electrons only narrowly without the gaps of over 5 eV, but those between two metals on one substrate didn't: they were 0.44 eV off against 0.38, though 70% of those measured at 0.2 eV or more had the right sign. The works were compared with those of 62 pairs, mostly from liquid drops on ceramics or glass and then raised by 28% (the median by which the solid metals' calculated surface energies exceed their liquids' measured surface tensions), and were 0.76 J/m² too high on average, most of all on nitrides, SiC and diamond, and their differences were worse than predicting none (1.04 against 0.54 J/m²). The dipole is unchecked. Where two metals' barriers were calculated to differ by 0.65 eV or more, the measured difference was typically a third of that, so a ranking of metals is the calculation's, and may not hold in real contacts. The 25 electron barriers that were calculated at 0.6 eV or less, with 1.5 eV or more for holes, were 0.5 eV too low on average. About a fifth of the library was added after this comparison: most of its magnets, ordered alloys and semimetals, every crystal of over 24 atoms, and those with Pr, Nd or a noble gas. Eleven electron barriers with those metals, seven of them Cr's, were then 0.77 eV off, or 0.43 without Cr on BN, which was 2.2 eV too low. Three more were stopped unfinished.", "properties": {"electron barrier": {"bar": "missed, with an error in a change of substrate of 0.63 eV, against a bar of 0.40 and 1.31 for predicting no change", "least_change_taken_as_resolved": "0.65 eV"}, "hole barrier": {"bar": "missed, with an error in a change of substrate of 0.80 eV, against a bar of 0.40 and 1.71 for predicting no change", "least_change_taken_as_resolved": "0.8 eV"}}, "failed": {"a barrier's change between two metals on one substrate": "an error of 0.44 eV, against a bar of 0.40 and 0.38 for predicting no change", "work of separation": "an error in a change of 1.04 J/m², against a bar of 0.45 and 0.54 for predicting no change"}}, "warnings": ["Nothing tests how far the two crystals would react in time, or whether this interface could be grown. Other faces, endings or oxygen contents can give very different values."], "caution": "Some of these results are doubtful; see the notes after them.", "substrate": {"formula": "Cu2CdSiTe4", "space_group": "I-42m", "lattice_lengths_A": [6.119, 6.119, 11.788], "face": "(001)", "cells_in_the_ending": 1, "outer_planes_before_relaxing": "Cu, Te₂ at 1.4 Å, CdSi at 2.9 Å (the cut goes through a plane of Cu₂, and leaves it partly filled, with Cu)", "on_the_relaxed_bare_face": "each element's outermost atom lies at a depth of 0.0 Å for Cu, 0.0 Å for Te, 1.6 Å for Cd and 1.7 Å for Si", "hse06_gap_eV": 1.14, "r2scan_rvv10_gap_without_spin_orbit_coupling_eV": 0.75, "spin_orbit_coupling_included": true, "bare_ionisation_energy_eV": 4.85, "bare_electron_affinity_eV": 3.71}, "film": {"formula": "Co2AlSi2", "space_group": "P-3m1", "lattice_lengths_A": [3.884, 3.884, 4.58], "face": "(01-11)", "cells_in_the_ending": 1, "outer_planes_before_relaxing": "Si, Co at 0.4 Å, Al at 0.9 Å, Co at 1.3 Å", "on_the_relaxed_bare_face": "each element's outermost atom lies at a depth of 0.0 Å for Si, 0.2 Å for Co and 0.2 Å for Al", "note": "The lattice lengths are the unstrained crystal's, and the bare levels the strained film's.", "bare_work_function_eV": 4.77}, "fit": "5 cells of Co₂AlSi₂(01-11) on 3 of Cu₂CdSiTe₄(001), with [1-213] along [100], in 112.3 Å² and 221 atoms; the film is strained by +2.1% and −0.4% in the plane and −0.8% along its normal", "values": {"electron_barrier_eV": 0.49, "hole_barrier_eV": 0.64, "work_of_separation_J_per_m2": 0.97, "shortest_distance_across_A": 2.25, "interface_dipole_eV": 0.56}, "standard_errors": {}, "definitions": {"electron_barrier_eV": "The substrate's conduction edge less the Fermi level.", "hole_barrier_eV": "The Fermi level less the substrate's valence edge.", "work_of_separation_J_per_m2": "The energy to part the interface into two relaxed slabs, with the film still strained.", "shortest_distance_across_A": "The shortest distance between an atom of the substrate and one of the film.", "interface_dipole_eV": "How far joining raises the film's levels against the substrate's, from where a common vacuum level puts them."}, "search": ["the learned potential PET-MAD, with D3's dispersion, relaxed 32 placings, and has a work of separation of 1.08 J/m² for this one", "Cu₂CdSiTe₄ ends, before relaxing and in one cell of its face, in Cu, Te₂ at 1.4 Å, CdSi at 2.9 Å (the cut goes through a plane of Cu₂, and leaves it partly filled, with Cu)", "Co₂AlSi₂ ends, before relaxing and in one cell of its face, in Si, Co at 0.4 Å, Al at 0.9 Å, Co at 1.3 Å"], "other_endings": [], "bonding": "shortest distance across 2.25 Å (Si–Cu, the film's atom first); contacts within 1.17 times their covalent radii and 0.7 Å of both atoms' shortest: Si–Cu 4.5 per nm² at 2.25–2.80 Å, Co–Cu 6.2 per nm² at 2.44–2.88 Å, Al–Cu 3.6 per nm² at 2.52–2.69 Å, Co–Te 2.7 per nm² at 2.62–2.89 Å, Si–Te 0.9 per nm² at 2.80 Å, Al–Te 1.8 per nm² at 2.93–3.03 Å", "structure": {"cell_A": [[6.119, 0.0, 0.0], [0.0, 18.358, 0.0], [0.0, 0.0, 50.4]], "symbols": "Cu Te Te Cd Si Te Te Cu Cu Te Te Cd Si Te Te Cu Cu Te Te Cd Si Te Te Cu Cu Te Te Cd Si Te Te Cu Cu Te Te Cd Si Te Te Cu Cu Te Te Cd Si Te Te Cu Cu Te Te Cd Si Te Te Cu Cu Te Te Cd Si Te Te Cu Cu Te Te Cd Si Te Te Cu Cu Te Te Cd Si Te Te Cu Cu Te Te Cd Si Te Te Cu Cu Te Te Cd Si Te Te Cu Si Co Al Co Si Si Co Al Co Si Si Co Al Co Si Si Co Al Co Si Si Co Al Co Si Si Co Al Co Si Si Co Al Co Si Si Co Al Co Si Si Co Al Co Si Si Co Al Co Si Si Co Al Co Si Si Co Al Co Si Si Co Al Co Si Si Co Al Co Si Si Co Al Co Si Si Co Al Co Si Si Co Al Co Si Si Co Al Co Si Si Co Al Co Si Si Co Al Co Si Si Co Al Co Si Si Co Al Co Si Si Co Al Co Si Si Co Al Co Si Si Co Al Co Si", "substrate_atoms": 96, "positions_from_the_learned_potential_A": [[3.05, 6.15, 7.54], [1.2, 4.6, 7.54], [4.94, 1.54, 7.55], [3.05, 3.06, 9.08], [6.12, 6.12, 9.18], [4.69, 4.71, 10.75], [1.42, 1.41, 10.75], [6.12, 3.06, 12.1], [3.06, 6.12, 12.1], [4.46, 1.65, 13.46], [1.65, 4.46, 13.46], [6.12, 6.12, 15.05], [3.06, 3.06, 15.05], [1.65, 1.65, 16.64], [4.46, 4.46, 16.64], [3.06, 6.12, 18.0], [6.12, 3.06, 18.0], [1.4, 4.71, 19.35], [4.71, 1.4, 19.35], [3.06, 3.06, 20.94], [6.12, 6.12, 20.94], [4.71, 4.71, 22.53], [1.4, 1.4, 22.53], [6.12, 3.06, 23.89], [3.06, 6.12, 23.89], [4.43, 1.72, 25.31], [1.63, 4.48, 25.28], [0.01, 0.03, 26.82], [3.04, 3.15, 26.94], [1.72, 1.6, 28.48], [4.35, 4.52, 28.73], [5.73, 2.71, 30.02], [3.05, 12.27, 7.54], [1.2, 10.72, 7.54], [4.94, 7.66, 7.55], [3.05, 9.17, 9.08], [6.12, 12.24, 9.18], [4.69, 10.83, 10.75], [1.42, 7.52, 10.75], [6.12, 9.18, 12.1], [3.06, 12.24, 12.1], [4.46, 7.77, 13.46], [1.65, 10.58, 13.46], [6.12, 12.24, 15.05], [3.06, 9.18, 15.05], [1.65, 7.77, 16.64], [4.46, 10.58, 16.64], [3.06, 12.24, 18.0], [6.12, 9.18, 18.0], [1.4, 10.83, 19.35], [4.71, 7.52, 19.35], [3.06, 9.18, 20.94], [6.12, 12.24, 20.94], [4.71, 10.83, 22.53], [1.4, 7.52, 22.53], [6.12, 9.18, 23.89], [3.06, 12.24, 23.89], [4.48, 7.75, 25.21], [1.59, 10.64, 25.28], [5.91, 5.96, 26.85], [3.0, 9.13, 26.73], [1.79, 7.51, 28.22], [4.43, 10.31, 28.52], [0.1, 8.77, 29.63], [3.05, 0.03, 7.54], [1.2, 16.84, 7.54], [4.94, 13.78, 7.55], [3.05, 15.29, 9.08], [6.12, 0.0, 9.18], [4.69, 16.95, 10.75], [1.42, 13.64, 10.75], [6.12, 15.3, 12.1], [3.06, 18.36, 12.1], [4.46, 13.89, 13.46], [1.65, 16.7, 13.46], [6.12, 18.36, 15.05], [3.06, 15.3, 15.05], [1.65, 13.89, 16.64], [4.46, 16.7, 16.64], [3.06, 18.36, 18.0], [6.12, 15.3, 18.0], [1.4, 16.95, 19.35], [4.71, 13.64, 19.35], [3.06, 15.3, 20.94], [6.12, 18.36, 20.94], [4.71, 16.95, 22.53], [1.4, 13.64, 22.53], [6.12, 15.3, 23.89], [3.06, 18.36, 23.89], [4.54, 13.82, 25.25], [1.65, 16.71, 25.22], [6.04, 12.24, 27.07], [3.12, 15.31, 26.73], [2.03, 13.67, 28.34], [4.46, 16.71, 28.35], [0.03, 14.97, 29.18], [5.31, 11.04, 42.86], [3.56, 9.59, 42.59], [2.85, 11.87, 42.46], [1.09, 10.41, 41.8], [5.34, 9.0, 41.39], [2.9, 9.81, 40.43], [2.21, 12.08, 40.01], [0.39, 10.65, 39.57], [4.66, 9.23, 39.1], [3.98, 11.49, 38.74], [1.56, 12.3, 37.73], [5.76, 10.9, 37.34], [3.94, 9.47, 36.89], [3.33, 11.71, 36.44], [1.42, 10.32, 36.04], [5.12, 11.11, 35.04], [3.22, 9.71, 34.65], [2.58, 11.96, 34.23], [0.77, 10.52, 33.77], [4.96, 9.13, 33.29], [2.56, 9.97, 32.36], [1.91, 12.22, 32.01], [1.53, 14.38, 31.11], [4.32, 9.4, 31.03], [3.79, 11.68, 30.96], [4.09, 7.37, 42.86], [2.34, 5.92, 42.59], [1.62, 8.2, 42.46], [5.99, 6.74, 41.8], [4.11, 5.33, 41.39], [1.67, 6.14, 40.43], [0.99, 8.41, 40.01], [5.29, 6.98, 39.57], [3.44, 5.55, 39.1], [2.75, 7.82, 38.74], [0.33, 8.63, 37.73], [4.54, 7.23, 37.34], [2.71, 5.8, 36.89], [2.1, 8.04, 36.44], [0.19, 6.64, 36.04], [3.9, 7.45, 35.03], [1.99, 6.05, 34.65], [1.37, 8.29, 34.21], [5.65, 6.87, 33.74], [3.75, 5.47, 33.31], [1.35, 6.28, 32.37], [0.7, 8.52, 31.99], [0.13, 10.79, 31.41], [3.12, 5.64, 31.07], [2.56, 7.91, 30.86], [2.87, 3.7, 42.86], [1.12, 2.25, 42.59], [0.4, 4.52, 42.46], [4.76, 3.07, 41.8], [2.89, 1.66, 41.39], [0.45, 2.47, 40.43], [5.88, 4.74, 40.01], [4.06, 3.31, 39.57], [2.22, 1.88, 39.1], [1.53, 4.15, 38.74], [5.23, 4.95, 37.73], [3.32, 3.56, 37.34], [1.49, 2.13, 36.89], [0.88, 4.37, 36.44], [5.09, 2.97, 36.04], [2.67, 3.78, 35.03], [0.75, 2.38, 34.67], [0.14, 4.63, 34.2], [4.43, 3.19, 33.76], [2.51, 1.77, 33.31], [0.13, 2.57, 32.46], [5.58, 4.83, 31.97], [5.02, 7.1, 31.34], [1.8, 1.98, 31.06], [1.34, 4.26, 30.93], [1.64, 0.03, 42.86], [6.01, 16.93, 42.59], [5.3, 0.85, 42.46], [3.54, 17.76, 41.8], [1.66, 16.34, 41.39], [5.34, 17.16, 40.43], [4.66, 1.07, 40.01], [2.84, 17.99, 39.57], [0.99, 16.57, 39.1], [0.3, 0.48, 38.74], [4.0, 1.28, 37.73], [2.09, 18.24, 37.34], [0.26, 16.81, 36.89], [5.77, 0.7, 36.44], [3.86, 17.66, 36.04], [1.44, 0.11, 35.05], [5.64, 17.07, 34.68], [5.02, 0.96, 34.21], [3.2, 17.9, 33.78], [1.3, 16.47, 33.42], [4.95, 17.27, 32.43], [4.34, 1.18, 31.95], [3.7, 3.38, 31.45], [0.62, 16.64, 31.27], [0.07, 0.43, 30.97], [0.42, 14.71, 42.86], [4.79, 13.26, 42.59], [4.07, 15.54, 42.46], [2.32, 14.09, 41.8], [0.44, 12.67, 41.39], [4.12, 13.48, 40.43], [3.44, 15.75, 40.01], [1.62, 14.32, 39.57], [5.89, 12.9, 39.1], [5.2, 15.17, 38.74], [2.78, 15.97, 37.73], [0.87, 14.57, 37.34], [5.16, 13.14, 36.89], [4.55, 15.38, 36.44], [2.64, 13.99, 36.04], [0.21, 14.79, 35.05], [4.43, 13.38, 34.68], [3.78, 15.64, 34.25], [1.95, 14.2, 33.79], [0.09, 12.79, 33.38], [3.76, 13.63, 32.45], [3.06, 15.87, 32.07], [2.57, 18.05, 31.31], [5.56, 13.09, 31.22], [4.93, 15.25, 31.05]], "relaxed_positions_A": [[3.05, 6.15, 7.54], [1.2, 4.6, 7.54], [4.94, 1.54, 7.55], [3.05, 3.06, 9.08], [6.12, 6.12, 9.18], [4.69, 4.71, 10.75], [1.42, 1.41, 10.75], [6.12, 3.06, 12.1], [3.06, 6.12, 12.1], [4.46, 1.65, 13.46], [1.65, 4.46, 13.46], [6.12, 6.12, 15.05], [3.06, 3.06, 15.05], [1.65, 1.65, 16.64], [4.46, 4.46, 16.64], [3.06, 6.12, 18.0], [6.12, 3.06, 18.0], [1.4, 4.71, 19.35], [4.71, 1.4, 19.35], [3.06, 3.06, 20.94], [6.12, 6.12, 20.94], [4.71, 4.71, 22.53], [1.4, 1.4, 22.53], [6.12, 3.06, 23.89], [3.06, 6.12, 23.89], [4.43, 1.72, 25.28], [1.61, 4.49, 25.27], [0.0, 0.06, 26.83], [3.04, 3.16, 26.94], [1.78, 1.55, 28.48], [4.37, 4.51, 28.77], [5.7, 2.7, 30.08], [3.05, 12.27, 7.54], [1.2, 10.72, 7.54], [4.94, 7.66, 7.55], [3.05, 9.17, 9.08], [6.12, 12.24, 9.18], [4.69, 10.83, 10.75], [1.42, 7.52, 10.75], [6.12, 9.18, 12.1], [3.06, 12.24, 12.1], [4.46, 7.77, 13.46], [1.65, 10.58, 13.46], [6.12, 12.24, 15.05], [3.06, 9.18, 15.05], [1.65, 7.77, 16.64], [4.46, 10.58, 16.64], [3.06, 12.24, 18.0], [6.12, 9.18, 18.0], [1.4, 10.83, 19.35], [4.71, 7.52, 19.35], [3.06, 9.18, 20.94], [6.12, 12.24, 20.94], [4.71, 10.83, 22.53], [1.4, 7.52, 22.53], [6.12, 9.18, 23.89], [3.06, 12.24, 23.89], [4.49, 7.75, 25.2], [1.61, 10.62, 25.25], [5.91, 5.96, 26.86], [3.02, 9.12, 26.75], [1.8, 7.49, 28.22], [4.46, 10.34, 28.52], [0.15, 8.78, 29.68], [3.05, 0.03, 7.54], [1.2, 16.84, 7.54], [4.94, 13.78, 7.55], [3.05, 15.29, 9.08], [6.12, 0.0, 9.18], [4.69, 16.95, 10.75], [1.42, 13.64, 10.75], [6.12, 15.3, 12.1], [3.06, 18.36, 12.1], [4.46, 13.89, 13.46], [1.65, 16.7, 13.46], [6.12, 18.36, 15.05], [3.06, 15.3, 15.05], [1.65, 13.89, 16.64], [4.46, 16.7, 16.64], [3.06, 18.36, 18.0], [6.12, 15.3, 18.0], [1.4, 16.95, 19.35], [4.71, 13.64, 19.35], [3.06, 15.3, 20.94], [6.12, 18.36, 20.94], [4.71, 16.95, 22.53], [1.4, 13.64, 22.53], [6.12, 15.3, 23.89], [3.06, 18.36, 23.89], [4.54, 13.83, 25.22], [1.64, 16.73, 25.21], [6.06, 12.2, 27.0], [3.12, 15.32, 26.7], [1.98, 13.69, 28.29], [4.48, 16.7, 28.32], [-0.01, 14.95, 29.23], [5.29, 11.06, 42.92], [3.54, 9.6, 42.65], [2.82, 11.88, 42.52], [1.07, 10.43, 41.85], [5.31, 9.01, 41.45], [2.87, 9.83, 40.48], [2.19, 12.1, 40.07], [0.37, 10.66, 39.62], [4.64, 9.24, 39.16], [3.95, 11.51, 38.8], [1.53, 12.31, 37.79], [5.74, 10.91, 37.39], [3.91, 9.49, 36.94], [3.3, 11.73, 36.5], [1.39, 10.33, 36.1], [5.11, 11.11, 35.1], [3.22, 9.72, 34.7], [2.57, 11.97, 34.27], [0.76, 10.54, 33.8], [4.96, 9.14, 33.33], [2.57, 9.95, 32.42], [1.9, 12.23, 32.04], [1.55, 14.36, 31.12], [4.29, 9.4, 31.04], [3.81, 11.67, 31.05], [4.06, 7.39, 42.92], [2.31, 5.93, 42.65], [1.6, 8.21, 42.52], [5.96, 6.76, 41.85], [4.09, 5.34, 41.45], [1.64, 6.16, 40.48], [0.96, 8.42, 40.07], [5.26, 6.99, 39.62], [3.41, 5.57, 39.16], [2.73, 7.84, 38.8], [0.31, 8.64, 37.79], [4.51, 7.24, 37.39], [2.69, 5.81, 36.94], [2.08, 8.06, 36.5], [0.17, 6.66, 36.1], [3.9, 7.45, 35.09], [1.98, 6.05, 34.69], [1.36, 8.3, 34.27], [5.64, 6.87, 33.77], [3.75, 5.47, 33.36], [1.35, 6.29, 32.42], [0.7, 8.54, 32.04], [0.15, 10.78, 31.41], [3.11, 5.65, 31.1], [2.52, 7.92, 30.89], [2.84, 3.71, 42.92], [1.09, 2.26, 42.65], [0.37, 4.54, 42.52], [4.74, 3.09, 41.85], [2.86, 1.67, 41.45], [0.42, 2.49, 40.48], [5.86, 4.75, 40.07], [4.04, 3.32, 39.62], [2.19, 1.9, 39.16], [1.5, 4.17, 38.8], [5.2, 4.97, 37.79], [3.29, 3.57, 37.39], [1.46, 2.14, 36.94], [0.85, 4.39, 36.5], [5.06, 2.99, 36.1], [2.66, 3.78, 35.09], [0.75, 2.38, 34.71], [0.12, 4.64, 34.25], [4.41, 3.2, 33.79], [2.5, 1.77, 33.36], [0.13, 2.58, 32.5], [5.56, 4.85, 31.99], [5.01, 7.12, 31.37], [1.78, 1.99, 31.06], [1.33, 4.27, 30.98], [1.62, 0.04, 42.92], [5.99, 16.95, 42.65], [5.27, 0.87, 42.52], [3.51, 17.77, 41.85], [1.64, 16.36, 41.45], [5.32, 17.17, 40.48], [4.63, 1.08, 40.07], [2.81, 18.01, 39.62], [0.97, 16.58, 39.16], [0.28, 0.49, 38.8], [3.98, 1.3, 37.79], [2.07, 18.26, 37.39], [0.24, 16.83, 36.94], [5.75, 0.71, 36.5], [3.84, 17.67, 36.1], [1.44, 0.12, 35.1], [5.62, 17.07, 34.73], [5.01, 0.96, 34.26], [3.19, 17.9, 33.8], [1.3, 16.49, 33.49], [4.95, 17.26, 32.48], [4.34, 1.19, 31.99], [3.69, 3.38, 31.49], [0.64, 16.63, 31.32], [0.07, 0.42, 31.02], [0.39, 14.73, 42.92], [4.76, 13.28, 42.65], [4.05, 15.55, 42.52], [2.29, 14.1, 41.85], [0.41, 12.68, 41.45], [4.09, 13.5, 40.48], [3.41, 15.77, 40.07], [1.59, 14.34, 39.62], [5.86, 12.91, 39.16], [5.17, 15.18, 38.8], [2.75, 15.98, 37.79], [0.84, 14.59, 37.39], [5.13, 13.16, 36.94], [4.52, 15.4, 36.5], [2.61, 14.0, 36.1], [0.2, 14.8, 35.11], [4.42, 13.4, 34.73], [3.77, 15.65, 34.3], [1.93, 14.22, 33.79], [0.09, 12.78, 33.47], [3.77, 13.63, 32.51], [3.04, 15.88, 32.09], [2.58, 18.06, 31.33], [5.58, 13.08, 31.28], [4.92, 15.25, 31.11]], "largest_force_eV_per_A": 0.02}, "notes_on_the_results": {"known_limit": "Against measurements of liquid metals on crystals with a gap, this method's works of separation did worse than predicting no change. They are those of ideal, clean faces, and can be many times the measured ones, above all on diamond, SiC and nitrides. Our DFT code often warns that a k-mesh, which is shifted off Γ, lacks the crystal's symmetry. For 107 bulk crystals with that warning, the HSE06 gaps were within 0.1 eV of VASP's. Its effect on the slabs is untested. ", "warnings": ["Cu₂CdSiTe₄'s bare levels, and so the dipole, are those of its partly filled plane, and may be far from a real surface's. So may the line-up, where the crystals hardly bond.", "Alone, the slab of Cu₂CdSiTe₄ has rearranged, moving an atom of Cu by 1.3 Å. Its bare levels are that slab's, and the work is measured against it."]}, "run_times": ["structure search with the learned potential PET-MAD and D3 (221 atoms): 495 s on 16 vCPUs (AMD EPYC).", "r²SCAN+rVV10 potentials and edges of a bulk crystal in our DFT code (8 atoms): 8 s on 16 vCPUs (AMD EPYC).", "HSE06 band edges of a bulk crystal in our DFT code (8 atoms): 15 s on 16 vCPUs (AMD EPYC).", "r²SCAN+rVV10 relaxation of a slab in our DFT code, 3 runs (96 to 221 atoms): 288 to 2,108 s each on 16 vCPUs (Intel Xeon).", "r²SCAN+rVV10 single point of a slab in our DFT code (221 atoms): 272 s on 60 vCPUs (AMD EPYC).", "r²SCAN+rVV10 single point of a slab in our DFT code, 2 runs (96 to 125 atoms): 178 to 213 s each on 16 vCPUs (Intel Xeon)."]}